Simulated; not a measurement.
{"material": "P-4m2 AlInAs₂(100) [zincblende (110)] on R-3m CsICl₂(12-32)", "family": "junctions of semiconductors and insulators", "design": {"substrate": "CsICl2", "film": "AlInAs2", "fit": 1}, "method": "One abrupt interface between two stoichiometric slabs in vacuum, at 0 K, with the film strained to the substrate. Indices are on the axes of each space group's standard setting. Each crystal was relaxed beforehand in r²SCAN+rVV10 in VASP. The learned potential PET-MAD ranked its faces and endings, and with D3 chose the arrangement, and but for magnetic metals and some other magnets set the film's thinning and inner displacements and each slab's far face, which DFT holds as they are. r²SCAN+rVV10 in our DFT code (PAW, 480 eV, dipole correction) relaxed up to 6 Å on each side of the interface, and the same atoms of each slab alone, for up to three pairs of endings. The values are those of the pair with the highest work of separation less the cost of its two cuts, which is the potential's less what the bare slabs gain in DFT. Band edges are those of the unstrained bulk crystals in HSE06, plus any spin–orbit shift from r²SCAN in VASP, lined up by the atoms' potentials in each slab's middle, and followed to the interface along any field there.", "check_against_measurements": {"summary": "The valence offsets were compared with published measurements on 103 pairs, whatever face was measured, and the conduction offsets on 40, many of them derived from measured gaps. They were 0.91 and 0.93 eV off (root mean square). Half of the valence offsets were within 0.38 eV, but 19 missed by over 1 eV, and the worst by 3.9 eV. Sorted afterwards, those with a face that is said to be made neutral by a partly filled plane, or with a warning of a field, did no better than predicting no change, and those with a gap of over 6 eV were about 1.2 eV off. The work and the dipole are unchecked. About a fifth of the library was added after this comparison: most of its magnets, ordered alloys and semimetals, every crystal of over 24 atoms, and those with Pr, Nd or a noble gas.", "properties": {"valence offset": {"bar": "missed, with a mean error in a change of 0.92 eV, against a bar of 0.35 and 1.76 for predicting no change", "least_change_taken_as_resolved": "0.95 eV"}, "conduction offset": {"bar": "missed, with a mean error in a change of 0.70 eV, against a bar of 0.35 and 1.42 for predicting no change", "least_change_taken_as_resolved": "0.95 eV"}}}, "warnings": ["Under this face, AlInAs₂'s ordered cell has planes with unlike shares of In and Al, where a random alloy's are alike. So its bare levels and the values belong to this ordering and ending, and needn't be the alloy's.", "AlInAs₂ is a small ordered cell, which stands for a crystal whose mixed atoms are usually disordered. Its gap and band edges may differ from a random one's by a few tenths of an eV.", "Nothing tests how far the two crystals would react in time, or whether this interface could be grown. Other faces, endings or oxygen contents can give very different values."], "caution": "Some of these results are doubtful; see the notes after them.", "substrate": {"formula": "CsICl2", "space_group": "R-3m", "lattice_lengths_A": [6.236, 6.236, 12.248], "face": "(12-32)", "cells_in_the_ending": 1, "outer_planes_before_relaxing": "Cl, CsI at 0.8 Å, Cl at 1.6 Å, Cl at 1.9 Å", "on_the_relaxed_bare_face": "each element's outermost atom lies at a depth of 0.0 Å for Cl, 0.7 Å for I and 1.0 Å for Cs", "hse06_gap_eV": 3.21, "r2scan_rvv10_gap_without_spin_orbit_coupling_eV": 2.47, "spin_orbit_coupling_included": true, "bare_ionisation_energy_eV": 6.52, "bare_electron_affinity_eV": 3.31}, "film": {"formula": "AlInAs2", "space_group": "P-4m2", "lattice_lengths_A": [4.14, 4.14, 5.898], "face": "(100)", "cells_in_the_ending": 1, "outer_planes_before_relaxing": "AlAs, InAs at 2.1 Å", "on_the_relaxed_bare_face": "each element's outermost atom lies at a depth of 0.0 Å for As, 0.8 Å for Al and 2.3 Å for In", "note": "The lattice lengths are the unstrained crystal's, and the bare levels the strained film's.", "hse06_gap_eV": 1.4, "r2scan_rvv10_gap_without_spin_orbit_coupling_eV": 1.22, "spin_orbit_coupling_included": true, "bare_ionisation_energy_eV": 5.41, "bare_electron_affinity_eV": 4.01}, "fit": "6 cells of AlInAs₂(100) on 2 of CsICl₂(12-32), with [010] along [2-201], in 142.0 Å² and 224 atoms; the film is strained by +1.2% and −4.2% in the plane and +1.4% along its normal", "values": {"valence_offset_eV": 1.29, "conduction_offset_eV": -0.52, "work_of_separation_J_per_m2": 0.35, "shortest_distance_across_A": 2.23, "interface_dipole_eV": 0.18, "alignment": "straddling (type I), with the lower conduction edge in AlInAs₂ and the higher valence edge in AlInAs₂"}, "standard_errors": {}, "definitions": {"valence_offset_eV": "The film's valence edge less the substrate's.", "conduction_offset_eV": "The film's conduction edge less the substrate's.", "work_of_separation_J_per_m2": "The energy to part the interface into two relaxed slabs, with the film still strained.", "shortest_distance_across_A": "The shortest distance between an atom of the substrate and one of the film.", "interface_dipole_eV": "How far joining raises the film's levels against the substrate's, from where a common vacuum level puts them."}, "search": ["the learned potential PET-MAD, with D3's dispersion, relaxed 32 placings of 2 pairs of endings, and has a work of separation of 0.35 J/m² for this one", "CsICl₂ ends, before relaxing and in one cell of its face, in Cl, CsI at 0.8 Å, Cl at 1.6 Å, Cl at 1.9 Å", "AlInAs₂ ends, before relaxing and in one cell of its face, in AlAs, InAs at 2.1 Å", "AlInAs₂'s indices are on its ordered cell's axes, and its (100) is the (110) face of its parent zincblende"], "other_endings": ["in the same DFT with AlInAs₂ ending in InAs, AlAs at 2.1 Å, which ranks 0.16 J/m² behind: valence offset +2.42 eV, conduction offset +0.61 eV, dipole +1.16 eV and work of separation 0.19 J/m², with a bare ionisation energy of 5.25 eV for AlInAs₂ and In–Cl nearest across (its joined cell's furthest atom, of Cl, moved 2.15 Å; less sure, for a rearranged joined cell)"], "bonding": "shortest distance across 2.23 Å (As–Cl, the film's atom first); contacts within 1.17 times their covalent radii and 0.7 Å of both atoms' shortest: As–Cl 0.7 per nm² at 2.23 Å, Al–Cl 0.7 per nm² at 2.29 Å, Al–I 0.7 per nm² at 2.54 Å, As–Cs 2.1 per nm² at 3.66–4.14 Å", "structure": {"cell_A": [[8.278, 0.0, 0.0], [3.355, 17.156, 0.0], [0.0, 0.0, 60.48]], "symbols": "Cl Cs I Cl Cl Cs I Cl Cl Cs I Cl Cl Cs I Cl Cl Cs I Cl Cl Cs I Cl Cl Cs I Cl Cl Cs I Cl Cl Cs I Cl Cl Cs I Cl Cl Cs I Cl Cl Cs I Cl Cl Cs I Cl Cl Cs I Cl Cl Cs I Cl Cl Cs I Cl Cl Cs I Cl Cl Cs I Cl Cl Cs I Cl Cl Cs I Cl In As Al As In As Al As In As Al As In As Al As In As Al As In As Al As In As Al As In As Al As In As Al As In As Al As In As Al As In As Al As In As Al As In As Al As In As Al As In As Al As In As Al As In As Al As In As Al As In As Al As In As Al As In As Al As In As Al As In As Al As In As Al As In As Al As In As Al As In As Al As In As Al As In As Al As In As Al As In As Al As In As Al As In As Al As In As Al As In As Al As", "substrate_atoms": 80, "positions_from_the_learned_potential_A": [[5.35, 4.79, 7.79], [8.14, 6.77, 8.88], [4.0, 6.82, 8.52], [5.12, 0.28, 9.34], [0.81, 1.18, 9.72], [3.67, 3.18, 10.67], [7.77, 3.17, 10.56], [6.45, 5.21, 11.44], [1.82, 6.06, 11.78], [4.68, 8.16, 12.53], [8.83, 8.14, 12.6], [1.76, 1.64, 13.4], [5.4, 2.47, 13.72], [8.28, 4.53, 14.53], [4.14, 4.53, 14.53], [2.88, 6.6, 15.33], [6.52, 7.43, 15.65], [3.58, 0.92, 16.46], [7.72, 0.92, 16.46], [6.46, 2.99, 17.27], [1.82, 3.81, 17.59], [4.7, 5.88, 18.4], [8.84, 5.88, 18.4], [7.58, 7.95, 19.21], [5.4, 0.2, 19.53], [8.28, 2.27, 20.33], [4.14, 2.27, 20.33], [2.88, 4.33, 21.14], [6.62, 5.2, 21.47], [9.54, 7.16, 22.42], [5.39, 7.3, 22.24], [6.38, 0.67, 23.02], [1.82, 1.48, 23.31], [4.69, 3.65, 24.05], [8.82, 3.48, 24.35], [7.53, 5.35, 25.39], [3.14, 6.26, 25.06], [8.22, 0.07, 25.91], [4.07, 0.41, 26.24], [3.05, 2.75, 27.53], [2.89, 13.36, 7.79], [5.68, 15.35, 8.88], [9.82, 15.39, 8.52], [2.66, 8.86, 9.34], [6.63, 9.76, 9.72], [9.49, 11.76, 10.67], [5.3, 11.75, 10.56], [3.99, 13.79, 11.44], [7.63, 14.64, 11.78], [10.49, 16.74, 12.53], [6.37, 16.72, 12.6], [7.58, 10.22, 13.4], [2.94, 11.04, 13.72], [5.82, 13.11, 14.53], [9.96, 13.11, 14.53], [8.7, 15.18, 15.33], [4.05, 16.01, 15.65], [9.4, 9.5, 16.46], [5.26, 9.5, 16.46], [4.0, 11.56, 17.27], [7.63, 12.39, 17.59], [10.51, 14.46, 18.4], [6.38, 14.46, 18.4], [5.12, 16.53, 19.21], [2.94, 8.78, 19.53], [5.82, 10.84, 20.33], [9.96, 10.84, 20.33], [8.7, 12.91, 21.14], [4.09, 13.67, 21.61], [6.88, 15.78, 22.2], [11.03, 15.74, 22.33], [4.11, 9.37, 23.09], [7.72, 10.21, 23.82], [10.56, 12.14, 24.21], [6.37, 12.21, 24.69], [4.96, 14.19, 25.51], [8.44, 15.48, 25.44], [5.81, 8.1, 25.96], [2.45, 8.61, 27.33], [9.06, 12.46, 27.98], [9.06, 12.94, 52.03], [7.25, 8.6, 52.69], [7.19, 9.65, 50.46], [9.24, 10.97, 50.38], [9.07, 12.52, 48.27], [7.24, 8.39, 48.31], [7.17, 9.65, 46.2], [9.22, 10.96, 46.2], [9.08, 12.5, 44.1], [7.25, 8.36, 44.1], [7.17, 9.65, 42.0], [9.22, 10.96, 42.0], [9.08, 12.5, 39.9], [7.25, 8.36, 39.9], [7.17, 9.65, 37.8], [9.22, 10.96, 37.8], [9.08, 12.5, 35.7], [7.25, 8.36, 35.7], [7.16, 9.61, 33.62], [9.22, 10.91, 33.65], [9.03, 12.61, 31.7], [7.26, 8.29, 31.55], [6.87, 10.01, 29.92], [9.11, 11.0, 29.63], [9.32, 7.22, 52.03], [7.51, 2.88, 52.69], [7.46, 3.93, 50.46], [1.22, 5.25, 50.38], [9.33, 6.8, 48.27], [7.5, 2.67, 48.31], [7.43, 3.93, 46.2], [1.2, 5.24, 46.2], [9.34, 6.78, 44.1], [7.51, 2.64, 44.1], [7.43, 3.93, 42.0], [1.2, 5.24, 42.0], [9.34, 6.78, 39.9], [7.51, 2.64, 39.9], [7.43, 3.93, 37.8], [1.2, 5.24, 37.8], [9.34, 6.78, 35.7], [7.51, 2.64, 35.7], [7.44, 3.96, 33.62], [1.21, 5.3, 33.54], [9.39, 6.68, 31.26], [7.52, 2.65, 31.54], [7.38, 4.33, 29.77], [1.14, 5.36, 29.01], [4.92, 12.94, 52.03], [3.11, 8.6, 52.69], [3.06, 9.65, 50.46], [5.1, 10.97, 50.38], [4.93, 12.52, 48.27], [3.1, 8.39, 48.31], [3.03, 9.65, 46.2], [5.08, 10.96, 46.2], [4.94, 12.5, 44.1], [3.11, 8.36, 44.1], [3.03, 9.65, 42.0], [5.08, 10.96, 42.0], [4.94, 12.5, 39.9], [3.11, 8.36, 39.9], [3.03, 9.65, 37.8], [5.08, 10.96, 37.8], [4.94, 12.5, 35.7], [3.11, 8.36, 35.7], [3.05, 9.61, 33.59], [5.09, 10.95, 33.59], [4.96, 12.41, 31.4], [3.1, 8.36, 31.48], [3.08, 9.77, 29.48], [5.01, 11.23, 29.05], [5.18, 7.22, 52.03], [3.37, 2.88, 52.69], [3.32, 3.93, 50.46], [5.36, 5.25, 50.38], [5.19, 6.8, 48.27], [3.37, 2.67, 48.31], [3.3, 3.93, 46.2], [5.34, 5.24, 46.2], [5.2, 6.78, 44.1], [3.37, 2.64, 44.1], [3.3, 3.93, 42.0], [5.34, 5.24, 42.0], [5.2, 6.78, 39.9], [3.37, 2.64, 39.9], [3.3, 3.93, 37.8], [5.34, 5.24, 37.8], [5.2, 6.78, 35.7], [3.37, 2.64, 35.7], [3.29, 3.94, 33.58], [5.34, 5.28, 33.55], [5.16, 6.69, 31.3], [3.39, 2.69, 31.44], [3.25, 4.07, 29.36], [5.32, 5.41, 29.03], [5.44, 1.5, 52.03], [6.99, 14.32, 52.69], [6.93, 15.37, 50.46], [8.98, 16.69, 50.38], [5.45, 1.08, 48.27], [6.98, 14.11, 48.31], [6.91, 15.36, 46.2], [8.96, 16.68, 46.2], [5.46, 1.06, 44.1], [6.99, 14.08, 44.1], [6.91, 15.36, 42.0], [8.96, 16.68, 42.0], [5.46, 1.06, 39.9], [6.99, 14.08, 39.9], [6.91, 15.36, 37.8], [8.96, 16.68, 37.8], [5.46, 1.06, 35.7], [6.99, 14.08, 35.7], [6.88, 15.44, 33.68], [8.95, 16.72, 33.58], [5.47, 1.08, 31.41], [6.93, 14.1, 31.64], [7.0, 15.75, 29.9], [9.11, 16.76, 29.22], [1.3, 1.5, 52.03], [2.85, 14.32, 52.69], [11.07, 15.37, 50.46], [4.84, 16.69, 50.38], [1.31, 1.08, 48.27], [2.84, 14.11, 48.31], [11.05, 15.36, 46.2], [4.82, 16.68, 46.2], [1.32, 1.06, 44.1], [2.85, 14.08, 44.1], [11.05, 15.36, 42.0], [4.82, 16.68, 42.0], [1.32, 1.06, 39.9], [2.85, 14.08, 39.9], [11.05, 15.36, 37.8], [4.82, 16.68, 37.8], [1.32, 1.06, 35.7], [2.85, 14.08, 35.7], [11.06, 15.43, 33.67], [4.81, 16.76, 33.56], [1.36, 1.1, 31.36], [2.9, 14.0, 31.69], [11.13, 15.68, 30.01], [4.87, 16.72, 29.18]], "relaxed_positions_A": [[5.35, 4.79, 7.79], [8.14, 6.77, 8.88], [4.0, 6.82, 8.52], [5.12, 0.28, 9.34], [0.81, 1.18, 9.72], [3.67, 3.18, 10.67], [7.77, 3.17, 10.56], [6.45, 5.21, 11.44], [1.82, 6.06, 11.78], [4.68, 8.16, 12.53], [8.83, 8.14, 12.6], [1.76, 1.64, 13.4], [5.4, 2.47, 13.72], [8.28, 4.53, 14.53], [4.14, 4.53, 14.53], [2.88, 6.6, 15.33], [6.52, 7.43, 15.65], [3.58, 0.92, 16.46], [7.72, 0.92, 16.46], [6.46, 2.99, 17.27], [1.82, 3.81, 17.59], [4.7, 5.88, 18.4], [8.84, 5.88, 18.4], [7.58, 7.95, 19.21], [5.4, 0.2, 19.53], [8.28, 2.27, 20.33], [4.14, 2.27, 20.33], [2.88, 4.33, 21.14], [6.62, 5.22, 21.44], [9.51, 7.2, 22.46], [5.38, 7.3, 22.22], [6.37, 0.66, 22.99], [1.8, 1.44, 23.27], [4.71, 3.65, 24.04], [8.84, 3.48, 24.3], [7.58, 5.4, 25.29], [3.15, 6.24, 25.0], [8.19, 0.08, 25.9], [4.04, 0.51, 26.29], [2.97, 2.8, 27.51], [2.89, 13.36, 7.79], [5.68, 15.35, 8.88], [9.82, 15.39, 8.52], [2.66, 8.86, 9.34], [6.63, 9.76, 9.72], [9.49, 11.76, 10.67], [5.3, 11.75, 10.56], [3.99, 13.79, 11.44], [7.63, 14.64, 11.78], [10.49, 16.74, 12.53], [6.37, 16.72, 12.6], [7.58, 10.22, 13.4], [2.94, 11.04, 13.72], [5.82, 13.11, 14.53], [9.96, 13.11, 14.53], [8.7, 15.18, 15.33], [4.05, 16.01, 15.65], [9.4, 9.5, 16.46], [5.26, 9.5, 16.46], [4.0, 11.56, 17.27], [7.63, 12.39, 17.59], [10.51, 14.46, 18.4], [6.38, 14.46, 18.4], [5.12, 16.53, 19.21], [2.94, 8.78, 19.53], [5.82, 10.84, 20.33], [9.96, 10.84, 20.33], [8.7, 12.91, 21.14], [4.06, 13.65, 21.62], [6.86, 15.76, 22.23], [11.01, 15.73, 22.31], [4.11, 9.38, 23.06], [7.73, 10.2, 23.8], [10.57, 12.11, 24.33], [6.38, 12.22, 24.65], [4.96, 14.21, 25.43], [8.39, 15.58, 25.47], [5.79, 8.09, 25.96], [2.41, 8.71, 27.24], [9.07, 12.5, 27.96], [9.06, 12.95, 52.04], [7.25, 8.61, 52.69], [7.2, 9.66, 50.47], [9.24, 10.98, 50.38], [9.07, 12.53, 48.27], [7.24, 8.4, 48.32], [7.17, 9.65, 46.2], [9.22, 10.97, 46.2], [9.08, 12.51, 44.1], [7.25, 8.37, 44.1], [7.17, 9.65, 42.0], [9.22, 10.97, 42.0], [9.08, 12.51, 39.9], [7.25, 8.37, 39.9], [7.17, 9.65, 37.81], [9.22, 10.97, 37.8], [9.08, 12.51, 35.71], [7.25, 8.37, 35.71], [7.16, 9.62, 33.62], [9.22, 10.93, 33.64], [9.03, 12.62, 31.68], [7.25, 8.3, 31.54], [6.87, 10.03, 29.91], [9.12, 11.0, 29.61], [9.32, 7.23, 52.04], [7.51, 2.89, 52.69], [7.46, 3.94, 50.47], [1.22, 5.26, 50.38], [9.33, 6.81, 48.27], [7.51, 2.68, 48.32], [7.44, 3.94, 46.2], [1.2, 5.25, 46.2], [9.34, 6.79, 44.1], [7.51, 2.65, 44.1], [7.44, 3.94, 42.0], [1.2, 5.25, 42.0], [9.34, 6.79, 39.9], [7.51, 2.65, 39.9], [7.44, 3.94, 37.81], [1.2, 5.25, 37.8], [9.34, 6.79, 35.71], [7.51, 2.65, 35.71], [7.44, 3.96, 33.62], [1.21, 5.31, 33.54], [9.38, 6.69, 31.26], [7.52, 2.66, 31.52], [7.41, 4.36, 29.76], [1.15, 5.41, 28.97], [4.92, 12.95, 52.04], [3.11, 8.61, 52.69], [3.06, 9.66, 50.47], [5.1, 10.98, 50.38], [4.93, 12.53, 48.27], [3.11, 8.4, 48.32], [3.04, 9.65, 46.2], [5.08, 10.97, 46.2], [4.94, 12.51, 44.1], [3.11, 8.37, 44.1], [3.04, 9.65, 42.0], [5.08, 10.97, 42.0], [4.94, 12.51, 39.9], [3.11, 8.37, 39.9], [3.04, 9.65, 37.81], [5.08, 10.97, 37.8], [4.94, 12.51, 35.71], [3.11, 8.37, 35.71], [3.05, 9.61, 33.59], [5.09, 10.96, 33.58], [4.97, 12.4, 31.39], [3.1, 8.36, 31.46], [3.09, 9.78, 29.44], [5.02, 11.24, 29.0], [5.18, 7.23, 52.04], [3.37, 2.89, 52.69], [3.32, 3.94, 50.47], [5.36, 5.26, 50.38], [5.19, 6.81, 48.27], [3.37, 2.68, 48.32], [3.3, 3.94, 46.2], [5.34, 5.25, 46.2], [5.2, 6.79, 44.1], [3.37, 2.65, 44.1], [3.3, 3.94, 42.0], [5.34, 5.25, 42.0], [5.2, 6.79, 39.9], [3.37, 2.65, 39.9], [3.3, 3.94, 37.81], [5.34, 5.25, 37.8], [5.2, 6.79, 35.71], [3.37, 2.65, 35.71], [3.29, 3.94, 33.58], [5.34, 5.29, 33.55], [5.16, 6.69, 31.29], [3.39, 2.7, 31.44], [3.26, 4.1, 29.37], [5.34, 5.42, 29.0], [5.44, 1.51, 52.04], [6.99, 14.33, 52.69], [6.93, 15.38, 50.47], [8.98, 16.7, 50.38], [5.45, 1.09, 48.27], [6.98, 14.11, 48.32], [6.91, 15.37, 46.2], [8.96, 16.69, 46.2], [5.46, 1.07, 44.1], [6.99, 14.09, 44.1], [6.91, 15.37, 42.0], [8.96, 16.69, 42.0], [5.46, 1.07, 39.9], [6.99, 14.09, 39.9], [6.91, 15.37, 37.81], [8.96, 16.69, 37.8], [5.46, 1.07, 35.71], [6.99, 14.09, 35.71], [6.89, 15.44, 33.68], [8.96, 16.73, 33.57], [5.47, 1.09, 31.39], [6.92, 14.1, 31.63], [7.0, 15.74, 29.86], [9.11, 16.77, 29.2], [1.31, 1.51, 52.04], [2.85, 14.33, 52.69], [11.07, 15.38, 50.47], [4.84, 16.7, 50.38], [1.32, 1.09, 48.27], [2.84, 14.11, 48.32], [11.05, 15.37, 46.2], [4.82, 16.69, 46.2], [1.32, 1.07, 44.1], [2.85, 14.09, 44.1], [11.05, 15.37, 42.0], [4.82, 16.69, 42.0], [1.32, 1.07, 39.9], [2.85, 14.09, 39.9], [11.05, 15.37, 37.81], [4.82, 16.69, 37.8], [1.32, 1.07, 35.71], [2.85, 14.09, 35.71], [11.07, 15.43, 33.67], [4.81, 16.78, 33.55], [1.36, 1.1, 31.34], [2.91, 13.99, 31.68], [11.13, 15.69, 30.0], [4.87, 16.74, 29.15]], "largest_force_eV_per_A": 0.034}, "notes_on_the_results": {"warnings": ["The joined cell has rearranged, moving an atom of Cl in CsICl₂ by 2.1 Å, and another search could end elsewhere.", "The crystals have begun to react or mix, and the values include that. These atoms have lost at least half of their shortest bonds to their own crystal, and are bonded to the other: 1 I of CsICl₂ (from Cl to Al) and 1 Cl of CsICl₂ (from I to As)."]}, "run_times": ["structure search with the learned potential PET-MAD and D3 (224 atoms): 607 s on 16 vCPUs (AMD EPYC).", "r²SCAN+rVV10 potentials and edges of a bulk crystal in our DFT code, 2 runs (4 atoms): 4 to 6 s each on 16 vCPUs (AMD EPYC, Intel Xeon).", "HSE06 band edges of a bulk crystal in our DFT code, 2 runs (4 atoms): 6 to 7 s each on 16 vCPUs (AMD EPYC).", "r²SCAN+rVV10 relaxation of a slab in our DFT code, 5 runs (80 to 224 atoms): 133 to 1,757 s each on 16 vCPUs (Intel Xeon).", "r²SCAN+rVV10 single point of a slab in our DFT code, 2 runs (224 atoms): 372 to 399 s each on 60 vCPUs (Intel Xeon).", "r²SCAN+rVV10 single point of a slab in our DFT code, 3 runs (80 to 144 atoms): 204 to 481 s each on 16 vCPUs (Intel Xeon)."]}